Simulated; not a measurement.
{"formula": "Ti3Te5", "space_group": "P-1", "property": "plasma frequency and Fermi velocity", "method": {"name": "r²SCAN+rVV10", "program": "The DFT code and BoltzTraP2 26.3.1", "known_error": "In our tests on 28 metals, its plasma frequencies missed the measured ones by 13% in the median and were mostly too high, most of all in the magnets Fe and FeSn, at 1.7 and 2.6 times the measured."}, "notes": ["BoltzTraP2 interpolated the bands from 757 irreducible k-points. The sums over the Fermi surface are at 300 K, without spin–orbit coupling. The plasma frequency is Drude's, unscreened. All electrons are taken to have one mean free path λ, which isn't calculated. Correlations that make electrons heavier are left out.", "These are the figures of the magnetic order that is given, and can change much with that order.", "The remaining notes are on the crystal's structure and ground state.", "r²SCAN+rVV10 can give a metal moments that are too large, or that the real one lacks, and can choose the wrong order."], "structure": {"cell": {"a": 6.723, "b": 7.473, "c": 9.247, "alpha": 105.55, "beta": 111.11, "gamma": 90.36}, "sites": [["Ti", "1a", 0, 0, 0], ["Ti", "1e", 0.5, 0.5, 0], ["Ti", "2i", 0.0977, 0.7169, 0.2001], ["Ti", "2i", 0.3137, 0.1038, 0.6021], ["Te", "2i", 0.0204, 0.9329, 0.6958], ["Te", "2i", 0.1804, 0.4494, 0.6984], ["Te", "2i", 0.2217, 0.3536, 0.1123], ["Te", "2i", 0.3883, 0.8586, 0.0921], ["Te", "2i", 0.4137, 0.7433, 0.5018]], "relaxed_in": "r²SCAN+rVV10", "starting_structure": "a guess, made by putting other elements into another crystal's structure, and relaxing or resizing it with learned potentials"}, "values": {"plasma_frequency_eV": 1.44, "rms_fermi_velocity_1e5_m_per_s": 2.09, "resistivity_times_mean_free_path_1e-16_ohm_m2": 54.5, "lowest_plasma_frequency_eV": 1.1, "highest_plasma_frequency_eV": 1.76, "resistivity_times_mean_free_path_along_best_axis_1e-16_ohm_m2": 36.6, "resistivity_times_mean_free_path_along_worst_axis_1e-16_ohm_m2": 87.7, "spin_polarisation_of_current_percent": 18}, "ground_state": {"method": "r²SCAN+rVV10", "program": "dft", "energy_above_hull_meV_per_atom": 9, "magnetic_order": "ferromagnetic"}, "notes_on_the_results": {"notes": ["The plasma frequency is 1.76 eV at 4° from a, 1.37 at 3° from the normal to the ab plane and 1.10 at 4° from b, with a root mean square of 1.44.", "The resistivity times λ is 36.6 × 10⁻¹⁶ Ω m² at 5° from a, 61.4 at 5° from the normal to the ab plane and 87.7 at 6° from b, with a harmonic mean of 54.5.", "The mean plasma frequency is 1.10 eV for the majority spin and 0.92 eV for the minority spin, which add in squares. In these sums the two spins have 0.33 and 0.14 states per eV and atom, with root-mean-square velocities of 1.91 and 2.47 × 10⁵ m/s. With one relaxation time, the current's spin polarisation is 18%, in favour of the majority spin."]}, "run_times": {"this_property": ["r²SCAN+rVV10 single point with band energies, 6 runs (16 atoms, 240 k-points, spin-polarised): from 1.8 min (bands at 101 k-points) to 2.9 min (bands at 379 k-points) on 16 vCPUs (AMD EPYC), summing to 14 min.", "BoltzTraP2, band interpolation and Boltzmann transport, 3 runs (16 atoms): from 5 s (17 bands, 101 irreducible k-points) to 8 s (18 bands, 757 irreducible k-points) on 4 vCPUs (AMD EPYC), summing to 19 s.", "Together these used 3.6 vCPU-hours."]}}